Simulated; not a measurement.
{"series": "Pairs of Ga on a site of In with a defect on a site of O in bixbyite In2O3, at the charge +1", "what_changes": "the partner", "about": "These values are gathered from the members' own records, and the series may have further members that aren't given here. A pair of members is compared in the methods that have both. The methods disagree on it if two put it in opposite orders, each by more than any stated margin, and it's otherwise too close to tell if one is within that margin. Signs are counted likewise. A percentage is null where the mean size is within the margin. Agreement between methods doesn't show that they're right.", "quantities": [{"quantity": "the relaxation volume with the Fermi level tied to the conduction band's edge, in Å³", "methods_and_checks": ["Plane-wave PAW DFT, from supercells' stresses, with each method on its own lattice. Against measurements, and as a share of their mean size, HSE06 missed the volumes of 12 dopants in Si, Ge, GaAs and diamond by 20% on average, the pressure shifts of 16 levels in Si, Ge, GaAs and InP by 19%, and the traceless dipoles of 6 defects in Si and diamond by 26%, with every clear sign right. Most of those levels' shifts are largely the band's own. No other host was checked, and so no oxide or nitride."], "members": [{"member": "F on a site of O", "HSE06": -0.1, "DD-r²SCAN": -0.5, "r²SCAN": -0.8}, {"member": "N on a site of O", "HSE06": 1.8, "DD-r²SCAN": 1.2, "r²SCAN": 1.1}], "agreement": {"margin": 0.7, "all methods": {"on_each_member's_sign": {"agree": 1, "disagree": 0, "too_close_to_tell": 1}, "on_each_pair's_order": {"agree": 1, "disagree": 0}}, "DD-r²SCAN against HSE06": {"on_each_member's_sign": {"agree": 1, "disagree": 0, "too_close_to_tell": 1}, "on_each_pair's_order": {"agree": 1, "disagree": 0}, "mean_difference": -0.5, "mean_absolute_difference_as_percent_of_the_mean_size": 52.6, "mean_absolute_difference_in_changes_between_members_as_percent_of_their_mean_size": 10.5}, "r²SCAN against HSE06": {"on_each_member's_sign": {"agree": 1, "disagree": 0, "too_close_to_tell": 1}, "on_each_pair's_order": {"agree": 1, "disagree": 0}, "mean_difference": -0.7, "mean_absolute_difference_as_percent_of_the_mean_size": 73.7, "mean_absolute_difference_in_changes_between_members_as_percent_of_their_mean_size": 0.0}}}]}